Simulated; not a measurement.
{"formula": "Au(AsF6)F", "space_group": "P2_1/c", "property": "orbital make-up of the electronic states", "method": {"name": "r²SCAN+rVV10, with Löwdin's projections of the states", "program": "our DFT code", "known_error": "In our tests on 61 crystals, our DFT code and VASP agreed within 0.05 eV on a centre and 1 point on a share nine times in ten, but another choice of orbitals often changes a share by 10 to 60% of itself, and typically moves a centre by 0.1 eV, or by 0.3 for an early metal's d and 0.7 for a metal's p."}, "notes": ["Our DFT code projects the states on free atoms' orbitals, made orthogonal by Löwdin's method, and our own script averages over energy, so counts and shares are approximate.", "A shell's centre is the mean energy of the middle 80% of its filled states, over all its element's atoms, and its marks are the means around their 10% and 90% points. Its count includes its share of the bonds, so a formally empty shell has one too.", "What a shell has below the lowest energy that is counted, as in the 2s bands of N, O and F, is left out, so its count can be short.", "Energies are from the valence-band top, and states are counted down to −12 eV, or −17 for As 4s. A shell may have gaps between its marks, so its centre is a mean and needn't be a level. Weight in a distant band can pull a mark far out, and the centre too.", "The shares of the highest filled and the lowest empty state are means over any states that are degenerate with them. Those within 0.3 eV can differ, since a flatter band nearby can outweigh that state.", "The rest of the states lies in shells that aren't named, such as most elements' outer s, or in no orbital, as between the atoms. Most metals' empty p shells aren't projected on, so their neighbours' counts and shares take in part of that weight.", "These states are calculated without spin–orbit coupling, which would split Au 5d.", "The remaining notes are on the crystal's structure and ground state.", "Without a U, the gap in r²SCAN+rVV10 of a compound with moments on an open d shell can be several times too narrow.", "With spin–orbit coupling a gap in r²SCAN+rVV10 is usually too narrow, so it needn't be nearer the real one than the gap without.", "r²SCAN+rVV10 can choose the wrong magnetic order, or give one to a crystal that really has none."], "caution": "The crystal's structure or ground state is in some doubt; see the notes after the results.", "structure": {"cell": {"a": 7.617, "b": 9.365, "c": 7.751, "beta": 110}, "sites": [["Au", "4e", 0.1888, 0.2508, 0.39], ["As", "4e", 0.3272, 0.5546, 0.1897], ["F", "4e", 0.1755, 0.6973, 0.1341], ["F", "4e", 0.1702, 0.0255, 0.7944], ["F", "4e", 0.1792, 0.0263, 0.4769], ["F", "4e", 0.1766, 0.177, 0.1362], ["F", "4e", 0.4546, 0.6268, 0.3962], ["F", "4e", 0.4634, 0.626, 0.0773], ["F", "4e", 0.4507, 0.1025, 0.7349]], "relaxed_in": "r²SCAN+rVV10", "starting_structure": "a guess, made by putting other elements into another crystal's structure, and relaxing or resizing it with learned potentials"}, "values": {"filled_shells": {"Au 5d": {"electrons_per_atom": 9.2, "centre_eV": -1.96, "lower_mark_eV": -5.2, "upper_mark_eV": -0.6}, "As 4s": {"electrons_per_atom": 0.6, "centre_eV": -10.61, "lower_mark_eV": -10.7, "upper_mark_eV": -10.3}, "As 4p": {"electrons_per_atom": 0.9, "centre_eV": -6.83, "lower_mark_eV": -7.3, "upper_mark_eV": -5.1}, "F 2p": {"electrons_per_atom": 5.5, "centre_eV": -4.01, "lower_mark_eV": -6.9, "upper_mark_eV": -2.2}}, "shares_within_0.3_eV_of_the_valence_band_top_percent": {"Au 5d": 56, "F 2p": 38, "the rest": 6}, "shares_within_0.3_eV_of_the_conduction_band_bottom_percent": {"Au 5d": 62, "F 2p": 29, "the rest": 9}, "shares_of_the_highest_filled_state_percent": {"Au 5d": 55, "F 2p": 38, "the rest": 6}, "shares_of_the_lowest_empty_state_percent": {"Au 5d": 64, "F 2p": 28, "As 4s": 1, "the rest": 8}}, "ground_state": {"method": "r²SCAN+rVV10", "program": "our DFT code", "energy_above_hull_meV_per_atom": 10, "magnetic_order": "antiferromagnetic"}, "notes_on_the_results": {"notes": ["The remaining notes are on the crystal's structure and ground state.", "Learned potentials relaxed some other structures of this formula and put them higher, and DFT didn't calculate them, so one may still be lower.", "The ground state's band edges weren't searched for again with spin–orbit coupling, so its gap with that may be too wide."]}, "run_times": {"this_property": ["Our DFT code, r²SCAN+rVV10 single point with density of states (36 atoms, 48 k-points, 384-point k-mesh for the density of states, spin-polarised): 8.6 min on 16 vCPUs (AMD EPYC)."]}}